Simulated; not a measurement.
{"material": "I4/mmm WSi₂(101) on P2₁/c As₂S₃(010)", "family": "metals on semiconductors and insulators", "design": {"substrate": "As2S3", "film": "WSi2", "fit": 1}, "method": "One abrupt interface between two stoichiometric slabs in vacuum, at 0 K, with the film strained to the substrate. Indices are on the axes of each space group's standard setting. Each crystal was relaxed beforehand in r²SCAN+rVV10 in VASP. The learned potential PET-MAD ranked its faces and endings, and with D3 chose the arrangement, and but for magnetic metals and some other magnets set the film's thinning and inner displacements and each slab's far face, which DFT holds as they are. r²SCAN+rVV10 in our DFT code (PAW, 480 eV, dipole correction) relaxed up to 6 Å on each side of the interface, and the same atoms of each slab alone, for up to three pairs of endings. The values are those of the pair with the highest work of separation less the cost of its two cuts, which is the potential's less what the bare slabs gain in DFT. Band edges are those of the unstrained bulk crystals in HSE06, plus any spin–orbit shift from r²SCAN in VASP, lined up by the atoms' potentials in each slab's middle, and followed to the interface along any field there.", "check_against_measurements": {"summary": "The barriers were compared with published measurements on 249 pairs, whatever face was measured and with a pair's two barriers related by its measured gap, and were 0.45 eV off for electrons and 0.53 for holes (root mean square), with the largest misses on wide gaps. Their differences between two substrates under one metal beat predicting none, though for electrons only narrowly without the gaps of over 5 eV, but those between two metals on one substrate didn't: they were 0.44 eV off against 0.38, though 70% of those measured at 0.2 eV or more had the right sign. The works were compared with those of 62 pairs, mostly from liquid drops on ceramics or glass and then raised by 28% (the median by which the solid metals' calculated surface energies exceed their liquids' measured surface tensions), and were 0.76 J/m² too high on average, most of all on nitrides, SiC and diamond, and their differences were worse than predicting none (1.04 against 0.54 J/m²). The dipole is unchecked. Where two metals' barriers were calculated to differ by 0.65 eV or more, the measured difference was typically a third of that, so a ranking of metals is the calculation's, and may not hold in real contacts. The 25 electron barriers that were calculated at 0.6 eV or less, with 1.5 eV or more for holes, were 0.5 eV too low on average. About a fifth of the library was added after this comparison: most of its magnets, ordered alloys and semimetals, every crystal of over 24 atoms, and those with Pr, Nd or a noble gas. Eleven electron barriers with those metals, seven of them Cr's, were then 0.77 eV off, or 0.43 without Cr on BN, which was 2.2 eV too low. Three more were stopped unfinished.", "properties": {"electron barrier": {"bar": "missed, with an error in a change of substrate of 0.63 eV, against a bar of 0.40 and 1.31 for predicting no change", "least_change_taken_as_resolved": "0.65 eV"}, "hole barrier": {"bar": "missed, with an error in a change of substrate of 0.80 eV, against a bar of 0.40 and 1.71 for predicting no change", "least_change_taken_as_resolved": "0.8 eV"}}, "failed": {"a barrier's change between two metals on one substrate": "an error of 0.44 eV, against a bar of 0.40 and 0.38 for predicting no change", "work of separation": "an error in a change of 1.04 J/m², against a bar of 0.45 and 0.54 for predicting no change"}}, "known_limit": "Against measurements of liquid metals on crystals with a gap, this method's works of separation did worse than predicting no change. They are those of ideal, clean faces, and can be many times the measured ones, above all on diamond, SiC and nitrides.", "warnings": ["Nothing tests how far the two crystals would react in time, or whether this interface could be grown. Other faces, endings or oxygen contents can give very different values."], "caution": "Some of these results are doubtful; see the notes after them.", "substrate": {"formula": "As2S3", "space_group": "P2_1/c", "lattice_lengths_A": [4.258, 9.609, 12.206], "face": "(010)", "cells_in_the_ending": 1, "outer_planes_before_relaxing": "S₂, As₂S at 0.9 Å, As₂S at 2.0 Å, S₂ at 2.7 Å", "on_the_relaxed_bare_face": "each element's outermost atom lies at a depth of 0.0 Å for S and 0.7 Å for As", "hse06_gap_eV": 2.7, "r2scan_rvv10_gap_without_spin_orbit_coupling_eV": 2.06, "spin_orbit_coupling_included": true, "bare_ionisation_energy_eV": 6.29, "bare_electron_affinity_eV": 3.59}, "film": {"formula": "WSi2", "space_group": "I4/mmm", "lattice_lengths_A": [3.204, 3.204, 7.795], "face": "(101)", "cells_in_the_ending": 1, "outer_planes_before_relaxing": "Si, W at 1.0 Å, Si at 2.0 Å, Si at 3.0 Å", "on_the_relaxed_bare_face": "each element's outermost atom lies at a depth of 0.0 Å for Si and 0.9 Å for W", "note": "The lattice lengths are the unstrained crystal's, and the bare levels the strained film's.", "bare_work_function_eV": 5.18}, "fit": "7 cells of WSi₂(101) on 2 of As₂S₃(010), with [10-1] along [100], in 97.7 Å² and 164 atoms; the film is strained by +2.4% and +0.9% in the plane and −0.7% along its normal", "values": {"electron_barrier_eV": 0.94, "hole_barrier_eV": 1.76, "work_of_separation_J_per_m2": 1.09, "shortest_distance_across_A": 2.09, "interface_dipole_eV": 0.65}, "standard_errors": {}, "definitions": {"electron_barrier_eV": "The substrate's conduction edge less the Fermi level.", "hole_barrier_eV": "The Fermi level less the substrate's valence edge.", "work_of_separation_J_per_m2": "The energy to part the interface into two relaxed slabs, with the film still strained.", "shortest_distance_across_A": "The shortest distance between an atom of the substrate and one of the film.", "interface_dipole_eV": "How far joining raises the film's levels against the substrate's, from where a common vacuum level puts them."}, "search": ["the learned potential PET-MAD, with D3's dispersion, relaxed 32 placings, and has a work of separation of 1.42 J/m² for this one", "As₂S₃ ends, before relaxing and in one cell of its face, in S₂, As₂S at 0.9 Å, As₂S at 2.0 Å, S₂ at 2.7 Å", "WSi₂ ends, before relaxing and in one cell of its face, in Si, W at 1.0 Å, Si at 2.0 Å, Si at 3.0 Å"], "other_endings": [], "bonding": "shortest distance across 2.09 Å (Si–S, the film's atom first); contacts within 1.17 times their covalent radii and 0.7 Å of both atoms' shortest: Si–S 6.1 per nm² at 2.09–2.28 Å, Si–As 2.0 per nm² at 2.34–2.37 Å, W–S 3.1 per nm² at 2.51–2.57 Å, W–As 4.1 per nm² at 2.65–2.85 Å", "structure": {"cell_A": [[-8.516, 0.0, 0.0], [-4.169, -11.472, 0.0], [0.0, 0.0, 43.2]], "symbols": "S S As As S S As As S S S S As As S S As As S S S S As As S S As As S S S S As As S S As As S S S S As As S S As As S S S S As As S S As As S S S S As As S S As As S S S S As As S S As As S S Si W Si Si W Si Si W Si Si W Si Si W Si Si W Si Si W Si Si W Si Si W Si Si W Si Si W Si Si W Si Si W Si Si W Si Si W Si Si W Si Si W Si Si W Si Si W Si Si W Si Si W Si Si W Si Si W Si Si W Si Si W Si Si W Si Si W Si Si W Si", "substrate_atoms": 80, "positions_from_the_learned_potential_A": [[-8.32, -1.75, 6.82], [-8.27, -6.82, 6.91], [-6.83, -0.16, 7.49], [-6.76, -8.39, 7.59], [-5.96, -4.3, 7.82], [-8.05, -10.03, 8.54], [-4.68, -2.65, 8.79], [-4.66, -5.86, 8.85], [-6.2, -1.09, 9.44], [-6.14, -7.47, 9.57], [-6.4, -3.99, 11.62], [-6.35, -10.33, 11.8], [-7.88, -5.58, 12.35], [-7.86, -8.78, 12.48], [-4.5, -1.4, 12.62], [-6.59, -7.14, 13.46], [-5.77, -3.04, 13.6], [-5.7, -11.32, 13.72], [-4.26, -4.6, 14.27], [-4.23, -9.72, 14.45], [-8.46, -1.75, 16.43], [-8.42, -6.88, 16.61], [-6.98, -0.15, 17.16], [-6.91, -8.43, 17.28], [-6.1, -4.33, 17.43], [-8.18, -10.07, 18.26], [-4.83, -2.69, 18.41], [-4.81, -5.89, 18.53], [-6.34, -1.14, 19.08], [-6.28, -7.48, 19.26], [-7.02, -4.18, 21.95], [-6.98, -10.66, 22.33], [-8.56, -5.67, 22.36], [-8.46, -8.98, 22.33], [-5.08, -1.91, 22.89], [-6.83, -7.22, 24.52], [-5.93, -3.64, 24.03], [-6.63, -11.34, 24.47], [-4.2, -5.03, 23.75], [-4.18, -9.73, 23.82], [-4.06, -1.75, 6.82], [-4.01, -6.82, 6.91], [-2.57, -0.16, 7.49], [-11.02, -8.39, 7.59], [-1.7, -4.3, 7.82], [-3.79, -10.03, 8.54], [-8.94, -2.65, 8.79], [-8.91, -5.86, 8.85], [-1.94, -1.09, 9.44], [-10.4, -7.47, 9.57], [-2.14, -3.99, 11.62], [-10.61, -10.33, 11.8], [-3.62, -5.58, 12.35], [-3.6, -8.78, 12.48], [-8.76, -1.4, 12.62], [-10.84, -7.14, 13.46], [-1.51, -3.04, 13.6], [-9.96, -11.32, 13.72], [-8.52, -4.6, 14.27], [-8.49, -9.72, 14.45], [-4.2, -1.75, 16.43], [-4.16, -6.88, 16.61], [-2.72, -0.15, 17.16], [-11.17, -8.43, 17.28], [-1.84, -4.33, 17.43], [-3.93, -10.07, 18.26], [-9.09, -2.69, 18.41], [-9.07, -5.89, 18.53], [-2.08, -1.14, 19.08], [-10.54, -7.48, 19.26], [-1.64, -4.36, 21.29], [-10.08, -10.24, 21.38], [-3.48, -5.62, 21.57], [-3.48, -9.05, 21.8], [-8.19, -1.63, 23.94], [-11.01, -7.26, 22.75], [-2.43, -2.29, 24.39], [-6.26, -0.42, 24.19], [-9.54, -4.84, 24.45], [-9.46, -9.36, 24.47], [-2.74, -2.32, 36.38], [-5.22, -2.32, 35.49], [-3.42, -3.96, 34.6], [-1.59, -2.32, 33.62], [-4.03, -2.32, 32.6], [-2.21, -3.96, 31.64], [-4.63, -3.96, 30.67], [-2.84, -2.32, 29.72], [-5.29, -2.33, 28.7], [-3.42, -3.96, 27.72], [-5.9, -0.68, 26.82], [-4.15, -2.29, 26.0], [-6.98, -3.96, 36.38], [-9.47, -3.96, 35.49], [-7.66, -5.6, 34.6], [-5.83, -3.96, 33.62], [-8.28, -3.96, 32.6], [-6.46, -5.59, 31.64], [-8.87, -5.61, 30.67], [-7.07, -3.97, 29.68], [-9.52, -3.99, 28.72], [-7.65, -5.58, 27.69], [-1.64, -2.32, 26.93], [-8.38, -3.81, 25.94], [-2.71, -5.6, 36.38], [-5.2, -5.6, 35.49], [-3.39, -7.24, 34.6], [-10.08, -5.6, 33.62], [-4.01, -5.6, 32.6], [-10.7, -7.23, 31.64], [-4.6, -7.24, 30.67], [-2.8, -5.6, 29.69], [-5.24, -5.59, 28.67], [-3.36, -7.26, 27.72], [-5.89, -3.92, 26.74], [-4.07, -5.66, 25.9], [-6.96, -7.24, 36.38], [-9.44, -7.24, 35.49], [-7.64, -8.87, 34.6], [-5.81, -7.24, 33.62], [-8.25, -7.23, 32.6], [-6.43, -8.87, 31.64], [-8.84, -8.87, 30.67], [-7.04, -7.23, 29.68], [-9.49, -7.23, 28.7], [-7.62, -8.9, 27.69], [-10.1, -5.6, 26.78], [-8.34, -7.22, 25.97], [-11.2, -8.88, 36.38], [-5.17, -8.88, 35.49], [-11.88, -10.51, 34.6], [-10.05, -8.88, 33.62], [-3.98, -8.87, 32.6], [-10.68, -10.51, 31.64], [-4.57, -10.51, 30.67], [-11.29, -8.87, 29.7], [-5.21, -8.86, 28.69], [-11.89, -10.49, 27.69], [-5.81, -7.24, 26.8], [-4.06, -8.86, 25.81], [-6.93, -10.52, 36.38], [-9.42, -10.51, 35.49], [-3.44, -0.68, 34.6], [-5.78, -10.52, 33.62], [-8.23, -10.51, 32.6], [-2.24, -0.68, 31.64], [-4.65, -0.68, 30.67], [-7.02, -10.5, 29.69], [-9.48, -10.49, 28.7], [-3.45, -0.7, 27.8], [-10.07, -8.86, 26.8], [-8.35, -10.63, 25.9], [-7.01, -0.68, 36.38], [-0.98, -0.68, 35.49], [-7.69, -2.32, 34.6], [-5.86, -0.68, 33.62], [-8.3, -0.68, 32.6], [-6.48, -2.32, 31.64], [-8.89, -2.32, 30.68], [-7.1, -0.67, 29.7], [-1.03, -0.65, 28.74], [-7.7, -2.28, 27.78], [-5.81, -10.56, 26.82], [-8.43, -0.79, 25.93]], "relaxed_positions_A": [[-8.32, -1.75, 6.82], [-8.27, -6.82, 6.91], [-6.83, -0.16, 7.49], [-6.76, -8.39, 7.59], [-5.96, -4.3, 7.82], [-8.05, -10.03, 8.54], [-4.68, -2.65, 8.79], [-4.66, -5.86, 8.85], [-6.2, -1.09, 9.44], [-6.14, -7.47, 9.57], [-6.4, -3.99, 11.62], [-6.35, -10.33, 11.8], [-7.88, -5.58, 12.35], [-7.86, -8.78, 12.48], [-4.5, -1.4, 12.62], [-6.59, -7.14, 13.46], [-5.77, -3.04, 13.6], [-5.7, -11.32, 13.72], [-4.26, -4.6, 14.27], [-4.23, -9.72, 14.45], [-8.46, -1.75, 16.43], [-8.42, -6.88, 16.61], [-6.98, -0.15, 17.16], [-6.91, -8.43, 17.28], [-6.1, -4.33, 17.43], [-8.18, -10.07, 18.26], [-4.83, -2.69, 18.41], [-4.81, -5.89, 18.53], [-6.34, -1.14, 19.08], [-6.28, -7.48, 19.26], [-7.0, -4.18, 21.91], [-6.97, -10.67, 22.31], [-8.55, -5.68, 22.39], [-8.5, -9.03, 22.28], [-5.08, -1.88, 22.81], [-6.85, -7.18, 24.48], [-5.96, -3.61, 23.93], [-6.66, -11.39, 24.46], [-4.23, -5.06, 23.72], [-4.18, -9.76, 23.84], [-4.06, -1.75, 6.82], [-4.01, -6.82, 6.91], [-2.57, -0.16, 7.49], [-11.02, -8.39, 7.59], [-1.7, -4.3, 7.82], [-3.79, -10.03, 8.54], [-8.94, -2.65, 8.79], [-8.91, -5.86, 8.85], [-1.94, -1.09, 9.44], [-10.4, -7.47, 9.57], [-2.14, -3.99, 11.62], [-10.61, -10.33, 11.8], [-3.62, -5.58, 12.35], [-3.6, -8.78, 12.48], [-8.76, -1.4, 12.62], [-10.84, -7.14, 13.46], [-1.51, -3.04, 13.6], [-9.96, -11.32, 13.72], [-8.52, -4.6, 14.27], [-8.49, -9.72, 14.45], [-4.2, -1.75, 16.43], [-4.16, -6.88, 16.61], [-2.72, -0.15, 17.16], [-11.17, -8.43, 17.28], [-1.84, -4.33, 17.43], [-3.93, -10.07, 18.26], [-9.09, -2.69, 18.41], [-9.07, -5.89, 18.53], [-2.08, -1.14, 19.08], [-10.54, -7.48, 19.26], [-1.64, -4.36, 21.3], [-10.16, -10.27, 21.39], [-3.45, -5.63, 21.58], [-3.49, -9.0, 21.84], [-8.16, -1.53, 23.85], [-10.97, -7.25, 22.79], [-2.46, -2.33, 24.38], [-6.23, -0.37, 24.13], [-9.52, -4.8, 24.44], [-9.39, -9.3, 24.47], [-2.71, -2.32, 36.4], [-5.2, -2.32, 35.51], [-3.39, -3.96, 34.62], [-1.56, -2.32, 33.64], [-4.01, -2.32, 32.61], [-2.19, -3.95, 31.66], [-4.61, -3.96, 30.68], [-2.82, -2.32, 29.74], [-5.27, -2.33, 28.7], [-3.43, -3.95, 27.72], [-5.91, -0.67, 26.83], [-4.17, -2.28, 25.98], [-6.96, -3.96, 36.4], [-9.44, -3.96, 35.51], [-7.64, -5.6, 34.62], [-5.81, -3.96, 33.64], [-8.25, -3.96, 32.61], [-6.43, -5.59, 31.66], [-8.85, -5.6, 30.69], [-7.05, -3.97, 29.7], [-9.5, -3.99, 28.72], [-7.65, -5.6, 27.7], [-1.65, -2.32, 26.92], [-8.39, -3.85, 26.0], [-2.69, -5.6, 36.4], [-5.17, -5.6, 35.51], [-3.37, -7.23, 34.62], [-10.05, -5.6, 33.64], [-3.98, -5.59, 32.61], [-10.68, -7.23, 31.66], [-4.58, -7.23, 30.68], [-2.79, -5.59, 29.71], [-5.23, -5.59, 28.68], [-3.37, -7.25, 27.74], [-5.89, -3.92, 26.76], [-4.09, -5.65, 25.92], [-6.93, -7.24, 36.4], [-9.42, -7.23, 35.51], [-7.61, -8.87, 34.62], [-5.78, -7.24, 33.64], [-8.23, -7.23, 32.61], [-6.41, -8.87, 31.66], [-8.82, -8.87, 30.68], [-7.02, -7.24, 29.7], [-9.47, -7.22, 28.73], [-7.62, -8.89, 27.69], [-10.11, -5.6, 26.81], [-8.34, -7.21, 25.95], [-11.18, -8.88, 36.4], [-5.15, -8.87, 35.51], [-11.86, -10.51, 34.62], [-10.03, -8.88, 33.64], [-3.96, -8.87, 32.61], [-10.65, -10.51, 31.66], [-4.56, -10.51, 30.68], [-11.28, -8.88, 29.72], [-5.2, -8.87, 28.7], [-11.89, -10.49, 27.67], [-5.83, -7.24, 26.8], [-4.08, -8.85, 25.84], [-6.91, -10.51, 36.4], [-9.39, -10.51, 35.51], [-3.42, -0.68, 34.62], [-5.76, -10.51, 33.64], [-8.2, -10.51, 32.61], [-2.21, -0.68, 31.66], [-4.63, -0.68, 30.68], [-7.0, -10.5, 29.72], [-9.46, -10.49, 28.71], [-3.46, -0.68, 27.8], [-10.09, -8.83, 26.84], [-8.34, -10.61, 25.92], [-6.98, -0.68, 36.4], [-0.95, -0.68, 35.51], [-7.66, -2.32, 34.62], [-5.83, -0.68, 33.64], [-8.28, -0.68, 32.61], [-6.46, -2.32, 31.66], [-8.88, -2.32, 30.68], [-7.08, -0.67, 29.72], [-1.01, -0.66, 28.73], [-7.7, -2.27, 27.79], [-5.81, -10.55, 26.82], [-8.44, -0.8, 25.89]], "largest_force_eV_per_A": 0.053}, "notes_on_the_results": {"warnings": ["The joined cell has rearranged, moving an atom of S in As₂S₃ by 1.7 Å, and another search could end elsewhere.", "The crystals have begun to react or mix, and the values include that. These atoms have lost at least half of their shortest bonds to their own crystal, and are bonded to the other: 2 S of As₂S₃ (from As to Si) and 2 As of As₂S₃ (from S to Si)."]}, "run_times": ["structure search with the learned potential PET-MAD and D3 (164 atoms): 302 s on 16 vCPUs (Intel Xeon).", "r²SCAN+rVV10 potentials and edges of a bulk crystal in our DFT code (20 atoms): 8 s on 16 vCPUs (AMD EPYC).", "HSE06 band edges of a bulk crystal in our DFT code (20 atoms): 20 s on 16 vCPUs (AMD EPYC).", "r²SCAN+rVV10 relaxation of a slab in our DFT code, 3 runs (80 to 164 atoms): 79 to 303 s each on 16 vCPUs (Intel Xeon).", "r²SCAN+rVV10 single point of a slab in our DFT code, 3 runs (80 to 164 atoms): 89 to 569 s each on 16 vCPUs (Intel Xeon)."]}